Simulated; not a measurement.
{"series": "The 180° wall on (21-30), an IDB* with a kink every 2½ cells, whose step moves those kinks, in AlN with about 21% of its Al replaced, in arrangement 1", "what_changes": "the guests", "about": "These values are gathered from the members' own records, and the series may have further members that aren't given here. A pair of members is compared in the methods that have both. The methods disagree on it if two put it in opposite orders, each by more than any stated margin, and it's otherwise too close to tell if one is within that margin. Signs are counted likewise. A percentage is null where the mean size is within the margin. Agreement between methods doesn't show that they're right.", "quantities": [{"quantity": "the wall's energy, in mJ/m²", "methods_and_checks": ["Plane-wave PAW DFT at 0 K in the DFT code. The structures are r²SCAN+rVV10's, and the other methods are single points on those, scaled to their own lattices. No directly measured wall energy was found to check these against."], "members": [{"member": "B", "r²SCAN": 237.0, "PBEsol": 272.0, "LDA": 300.0, "HSE06": 246.0}, {"member": "Sc", "r²SCAN+rVV10": 230.0, "r²SCAN": 220.0, "PBEsol": 218.0, "LDA": 229.0, "HSE06": 218.0}]}]}